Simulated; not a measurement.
{"material": "P6₃/mmc SrIn₂P₂(0001) on P-3m1 GeSb₄Te₇(0001)", "family": "junctions of semiconductors and insulators", "design": {"substrate": "GeSb4Te7", "film": "SrIn2P2", "fit": 1}, "method": "Our DFT code. r²SCAN+rVV10 with PAW at 480 eV and a dipole correction, on two stoichiometric slabs that meet at one interface, in vacuum. A metal's slab is about 12 Å thick, and another's about 18 to 22 Å, or less in the densest crystals. The learned potential PET-MAD, with D3, thins the strained film, relaxes each slab's far face, and searches the placings of a few stored endings. It moves a magnetic metal, and some other magnets, only as a whole, and those thin as a usual metal does. For up to three pairs of endings, DFT then relaxes up to 6 Å on each side of the interface, with the rest of the film rigid, and the same atoms of each slab alone. The values are those of the pair with the highest work of separation less the cost of its two cuts, which is the potential's less what the bare slabs gain in DFT. Band edges are the unstrained bulk crystals' in HSE06, plus spin–orbit shifts from r²SCAN in VASP where an element is as heavy as Cu (in a magnet, only with Se, Br, Te or I). They are lined up by the atoms' potentials in each slab's middle, and followed to the interface along any field there. Where a metal's carriers enter r²SCAN's own bands, they are read just behind the relaxed atoms. The crystals were relaxed once beforehand in VASP's r²SCAN+rVV10, and PET-MAD ranked their faces.", "check_against_measurements": {"summary": "The valence offsets were compared with published measurements on 103 pairs, whatever face was measured, and the conduction offsets on 40, many of them derived from measured gaps. They were 0.91 and 0.93 eV off (root mean square). Half of the valence offsets were within 0.38 eV, but 19 missed by over 1 eV, and the worst by 3.9 eV. Sorted afterwards, those with a face that is said to be made neutral by a partly filled plane, or with a warning of a field, did no better than predicting no change, and those with a gap of over 6 eV were about 1.2 eV off. The work and the dipole are unchecked. About a fifth of the library was added after this comparison: most of its magnets, ordered alloys and semimetals, every crystal of over 24 atoms, and those with Pr, Nd or a noble gas.", "properties": {"valence offset": {"bar": "missed, with a mean error in a change of 0.92 eV, against a bar of 0.35 and 1.76 for predicting no change", "least_change_taken_as_resolved": "0.95 eV"}, "conduction offset": {"bar": "missed, with a mean error in a change of 0.70 eV, against a bar of 0.35 and 1.42 for predicting no change", "least_change_taken_as_resolved": "0.95 eV"}}}, "no_result": "The electrons did not reach self-consistency.", "run_times": ["structure search with the learned potential PET-MAD and D3 (27 atoms): 89 s on 16 vCPUs (AMD EPYC).", "r²SCAN+rVV10 potentials and edges of a bulk crystal in our DFT code, 2 runs (10 to 12 atoms): 7 to 17 s each on 16 vCPUs (AMD EPYC, Intel Xeon).", "HSE06 band edges of a bulk crystal in our DFT code, 2 runs (10 to 12 atoms): 7 to 36 s each on 16 vCPUs (AMD EPYC)."]}